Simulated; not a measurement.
{"material": "Pm-3m TiRu(110) on R-3c LaAlO₃(11-20)", "family": "metals on semiconductors and insulators", "design": {"substrate": "LaAlO3", "film": "TiRu", "fit": 1}, "method": "One abrupt interface between two stoichiometric slabs in vacuum, at 0 K, with the film strained to the substrate. Indices are on the axes of each space group's standard setting. Each crystal was relaxed beforehand in r²SCAN+rVV10 in VASP. The learned potential PET-MAD ranked its faces and endings, and with D3 chose the arrangement, and but for magnetic metals and some other magnets set the film's thinning and inner displacements and each slab's far face, which DFT holds as they are. r²SCAN+rVV10 in our DFT code (PAW, 480 eV, dipole correction) relaxed up to 6 Å on each side of the interface, and the same atoms of each slab alone, for up to three pairs of endings. The values are those of the pair with the highest work of separation less the cost of its two cuts, which is the potential's less what the bare slabs gain in DFT. Band edges are those of the unstrained bulk crystals in HSE06, plus any spin–orbit shift from r²SCAN in VASP, lined up by the atoms' potentials in each slab's middle, and followed to the interface along any field there.", "check_against_measurements": {"summary": "The barriers were compared with published measurements on 249 pairs, whatever face was measured and with a pair's two barriers related by its measured gap, and were 0.45 eV off for electrons and 0.53 for holes (root mean square), with the largest misses on wide gaps. Their differences between two substrates under one metal beat predicting none, though for electrons only narrowly without the gaps of over 5 eV, but those between two metals on one substrate didn't: they were 0.44 eV off against 0.38, though 70% of those measured at 0.2 eV or more had the right sign. The works were compared with those of 62 pairs, mostly from liquid drops on ceramics or glass and then raised by 28% (the median by which the solid metals' calculated surface energies exceed their liquids' measured surface tensions), and were 0.76 J/m² too high on average, most of all on nitrides, SiC and diamond, and their differences were worse than predicting none (1.04 against 0.54 J/m²). The dipole is unchecked. Where two metals' barriers were calculated to differ by 0.65 eV or more, the measured difference was typically a third of that, so a ranking of metals is the calculation's, and may not hold in real contacts. The 25 electron barriers that were calculated at 0.6 eV or less, with 1.5 eV or more for holes, were 0.5 eV too low on average. About a fifth of the library was added after this comparison: most of its magnets, ordered alloys and semimetals, every crystal of over 24 atoms, and those with Pr, Nd or a noble gas. Eleven electron barriers with those metals, seven of them Cr's, were then 0.77 eV off, or 0.43 without Cr on BN, which was 2.2 eV too low. Three more were stopped unfinished.", "properties": {"electron barrier": {"bar": "missed, with an error in a change of substrate of 0.63 eV, against a bar of 0.40 and 1.31 for predicting no change", "least_change_taken_as_resolved": "0.65 eV"}, "hole barrier": {"bar": "missed, with an error in a change of substrate of 0.80 eV, against a bar of 0.40 and 1.71 for predicting no change", "least_change_taken_as_resolved": "0.8 eV"}}, "failed": {"a barrier's change between two metals on one substrate": "an error of 0.44 eV, against a bar of 0.40 and 0.38 for predicting no change", "work of separation": "an error in a change of 1.04 J/m², against a bar of 0.45 and 0.54 for predicting no change"}}, "known_limit": "Against measurements of liquid metals on crystals with a gap, this method's works of separation did worse than predicting no change. They are those of ideal, clean faces, and can be many times the measured ones, above all on diamond, SiC and nitrides.", "warnings": ["Nothing tests how far the two crystals would react in time, or whether this interface could be grown. Other faces, endings or oxygen contents can give very different values."], "caution": "Some of these results are doubtful; see the notes after them.", "substrate": {"formula": "LaAlO3", "space_group": "R-3c", "lattice_lengths_A": [5.35, 5.35, 13.066], "face": "(11-20)", "cells_in_the_ending": 1, "outer_planes_before_relaxing": "O₂, La₂Al₂O at 1.4 Å, O at 1.6 Å, O₄ at 2.8 Å (the cut goes through a plane of O₄, and leaves it partly filled, with O₂)", "on_the_relaxed_bare_face": "each element's outermost atom lies at a depth of 0.0 Å for O, 0.9 Å for La and 1.1 Å for Al", "hse06_gap_eV": 5.24, "r2scan_rvv10_gap_without_spin_orbit_coupling_eV": 4.34, "spin_orbit_coupling_included": true, "bare_ionisation_energy_eV": 7.64, "bare_electron_affinity_eV": 2.4}, "film": {"formula": "TiRu", "space_group": "Pm-3m", "lattice_lengths_A": [3.064, 3.064, 3.064], "face": "(110)", "cells_in_the_ending": 1, "outer_planes_before_relaxing": "TiRu, TiRu at 2.2 Å", "on_the_relaxed_bare_face": "each element's outermost atom lies at a depth of 0.0 Å for Ti and 0.2 Å for Ru", "note": "The lattice lengths are the unstrained crystal's, and the bare levels the strained film's.", "bare_work_function_eV": 4.59}, "fit": "3 cells of TiRu(110) on 1 of LaAlO₃(11-20), with [1-11] along [1-10-1], in 40.4 Å² and 106 atoms; the film is strained by +0.8% and +0.5% in the plane and −0.4% along its normal", "values": {"electron_barrier_eV": 1.09, "hole_barrier_eV": 4.15, "work_of_separation_J_per_m2": 2.36, "shortest_distance_across_A": 1.89, "interface_dipole_eV": 1.1}, "standard_errors": {"work_of_separation_J_per_m2": 0.07, "interface_dipole_eV": 0.05}, "definitions": {"electron_barrier_eV": "The substrate's conduction edge less the Fermi level.", "hole_barrier_eV": "The Fermi level less the substrate's valence edge.", "work_of_separation_J_per_m2": "The energy to part the interface into two relaxed slabs, with the film still strained.", "shortest_distance_across_A": "The shortest distance between an atom of the substrate and one of the film.", "interface_dipole_eV": "How far joining raises the film's levels against the substrate's, from where a common vacuum level puts them.", "standard_errors": "Rough allowances for tied endings, a field in a slab, charge in r²SCAN's bands or a semimetal's gap on the k-mesh. They aren't statistical, and leave out the method's own error."}, "search": ["the learned potential PET-MAD, with D3's dispersion, relaxed 30 placings of 3 pairs of endings, and has a work of separation of 2.67 J/m² for this one", "LaAlO₃ ends, before relaxing and in one cell of its face, in O₂, La₂Al₂O at 1.4 Å, O at 1.6 Å, O₄ at 2.8 Å (the cut goes through a plane of O₄, and leaves it partly filled, with O₂)", "TiRu ends, before relaxing and in one cell of its face, in TiRu, TiRu at 2.2 Å"], "other_endings": ["in the same DFT with LaAlO₃ ending in O₂, La₂Al₂O at 1.2 Å, O at 1.4 Å, O₄ at 2.6 Å (the cut goes through a plane of O₄, and leaves it partly filled, with O₂), which ranks 0.02 J/m² behind: electron barrier 1.09 eV, hole barrier 4.16 eV, dipole +1.20 eV and work of separation 2.22 J/m², with a bare ionisation energy of 7.54 eV for LaAlO₃ and Ti–O nearest across (its joined cell's furthest atom, of O, moved 0.50 Å)", "in the same DFT with LaAlO₃ ending in another arrangement of the same planes, which ranks 0.09 J/m² behind: electron barrier 1.09 eV, hole barrier 4.15 eV, dipole +1.30 eV and work of separation 2.31 J/m², with a bare ionisation energy of 7.44 eV for LaAlO₃ and Ti–O nearest across (its joined cell's furthest atom, of O, moved 0.29 Å)", "another pair of endings ties with the first, in this ranking or in the potential's alone, so its values could have come first"], "bonding": "shortest distance across 1.89 Å (Ti–O, the film's atom first); contacts within 1.17 times their covalent radii and 0.7 Å of both atoms' shortest: Ti–O 9.9 per nm² at 1.89–2.22 Å, Ru–O 2.5 per nm² at 2.33 Å, Ru–La 5.0 per nm² at 2.90–3.63 Å", "structure": {"cell_A": [[5.339, 0.0, 0.0], [-0.02, 7.558, 0.0], [0.0, 0.0, 44.8]], "symbols": "O O O La La Al Al O O O O O O La La Al Al O O O O O O La La Al Al O O O O O O La La Al Al O O O O O O La La Al Al O O O O O O La La Al Al O O O O O O La La Al Al O O O Ti Ru Ti Ru Ti Ru Ti Ru Ti Ru Ti Ru Ti Ru Ti Ru Ti Ru Ti Ru Ti Ru Ti Ru Ti Ru Ti Ru Ti Ru Ti Ru Ti Ru Ti Ru", "substrate_atoms": 70, "positions_from_the_learned_potential_A": [[1.69, 0.02, 7.07], [3.64, 3.76, 7.07], [-0.02, 5.67, 7.97], [2.65, 5.67, 8.01], [2.67, 1.89, 8.06], [0.2, 7.54, 8.16], [5.11, 3.8, 8.16], [-0.0, 1.89, 8.1], [4.12, 3.84, 9.65], [1.19, 7.49, 9.65], [3.9, 7.5, 9.22], [1.4, 3.83, 9.23], [2.66, 1.89, 10.66], [5.33, 1.89, 10.78], [5.32, 5.67, 10.79], [2.67, 3.77, 10.78], [2.65, 0.01, 10.78], [2.66, 5.67, 10.88], [1.39, 0.1, 12.18], [3.94, 3.67, 12.18], [1.29, 3.7, 12.07], [4.04, 0.08, 12.07], [5.32, 5.67, 13.3], [2.65, 5.67, 13.45], [2.66, 1.89, 13.45], [5.32, 7.56, 13.45], [5.33, 3.78, 13.45], [5.33, 1.89, 13.6], [3.92, 3.89, 14.72], [1.39, 7.45, 14.72], [4.06, 7.45, 14.87], [1.25, 3.89, 14.87], [2.66, 1.89, 15.98], [5.33, 1.89, 16.13], [5.32, 5.67, 16.13], [2.66, 3.78, 16.13], [2.65, 7.56, 16.13], [2.65, 5.67, 16.28], [1.26, 0.11, 17.39], [4.07, 3.67, 17.39], [1.4, 3.67, 17.54], [3.93, 0.11, 17.54], [5.32, 5.67, 18.65], [2.65, 5.67, 18.8], [2.66, 1.89, 18.8], [5.32, 7.56, 18.8], [5.33, 3.78, 18.8], [5.33, 1.89, 18.95], [4.02, 3.88, 20.2], [1.31, 7.47, 20.18], [4.0, 7.43, 20.17], [1.34, 3.9, 20.12], [2.69, 1.89, 21.31], [5.32, 1.9, 21.43], [-0.0, 5.64, 21.41], [2.62, 3.75, 21.51], [2.7, 0.03, 21.5], [2.64, 5.67, 21.66], [1.44, 0.17, 23.0], [3.86, 3.66, 23.04], [1.16, 3.58, 22.66], [4.05, 0.17, 22.82], [0.01, 5.68, 23.84], [2.74, 5.71, 24.13], [2.63, 1.95, 24.37], [5.32, 7.53, 24.07], [0.04, 3.82, 24.15], [5.33, 1.88, 24.54], [4.36, 7.38, 25.58], [1.61, 3.96, 25.05], [1.48, 0.45, 37.73], [0.58, 2.96, 37.56], [5.03, 1.7, 35.62], [2.36, 1.7, 35.55], [1.47, 0.44, 33.41], [0.58, 2.96, 33.39], [5.03, 1.71, 31.28], [2.36, 1.7, 31.27], [1.43, 0.45, 29.09], [0.56, 2.95, 29.14], [5.08, 1.72, 26.63], [2.3, 1.72, 27.18], [3.25, 2.96, 37.73], [2.35, 5.48, 37.56], [1.46, 4.22, 35.62], [4.13, 4.22, 35.55], [3.24, 2.96, 33.41], [2.35, 5.48, 33.39], [1.46, 4.22, 31.26], [4.13, 4.22, 31.28], [3.28, 2.96, 29.07], [2.35, 5.48, 29.15], [1.46, 4.23, 26.89], [4.15, 4.19, 27.07], [5.02, 5.48, 37.73], [4.15, 0.44, 37.56], [3.24, 6.74, 35.62], [0.57, 6.74, 35.55], [5.02, 5.48, 33.41], [4.14, 0.44, 33.39], [3.23, 6.74, 31.26], [0.56, 6.74, 31.28], [5.03, 5.45, 29.08], [4.17, 0.42, 29.1], [3.26, 6.78, 27.06], [0.7, 6.73, 27.01]], "relaxed_positions_A": [[1.69, 0.02, 7.07], [3.64, 3.76, 7.07], [-0.02, 5.67, 7.97], [2.65, 5.67, 8.01], [2.67, 1.89, 8.06], [0.2, 7.54, 8.16], [5.11, 3.8, 8.16], [-0.0, 1.89, 8.1], [4.12, 3.84, 9.65], [1.19, 7.49, 9.65], [3.9, 7.5, 9.22], [1.4, 3.83, 9.23], [2.66, 1.89, 10.66], [5.33, 1.89, 10.78], [5.32, 5.67, 10.79], [2.67, 3.77, 10.78], [2.65, 0.01, 10.78], [2.66, 5.67, 10.88], [1.39, 0.1, 12.18], [3.94, 3.67, 12.18], [1.29, 3.7, 12.07], [4.04, 0.08, 12.07], [5.32, 5.67, 13.3], [2.65, 5.67, 13.45], [2.66, 1.89, 13.45], [5.32, 7.56, 13.45], [5.33, 3.78, 13.45], [5.33, 1.89, 13.6], [3.92, 3.89, 14.72], [1.39, 7.45, 14.72], [4.06, 7.45, 14.87], [1.25, 3.89, 14.87], [2.66, 1.89, 15.98], [5.33, 1.89, 16.13], [5.32, 5.67, 16.13], [2.66, 3.78, 16.13], [2.65, 7.56, 16.13], [2.65, 5.67, 16.28], [1.26, 0.11, 17.39], [4.07, 3.67, 17.39], [1.4, 3.67, 17.54], [3.93, 0.11, 17.54], [5.32, 5.67, 18.65], [2.65, 5.67, 18.8], [2.66, 1.89, 18.8], [5.32, 7.56, 18.8], [5.33, 3.78, 18.8], [5.33, 1.89, 18.95], [4.01, 3.88, 20.18], [1.32, 7.46, 20.15], [4.0, 7.43, 20.16], [1.35, 3.91, 20.11], [2.67, 1.89, 21.28], [5.31, 1.9, 21.47], [0.0, 5.65, 21.44], [2.62, 3.76, 21.5], [2.69, 0.03, 21.5], [2.65, 5.67, 21.64], [1.41, 0.16, 22.95], [3.87, 3.64, 22.99], [1.16, 3.6, 22.66], [4.03, 0.18, 22.83], [-0.02, 5.69, 23.85], [2.74, 5.7, 24.12], [2.62, 1.96, 24.34], [5.3, 7.54, 24.08], [0.02, 3.82, 24.19], [5.35, 1.87, 24.51], [4.36, 7.42, 25.63], [1.6, 3.96, 25.06], [1.5, 0.4, 37.76], [0.6, 2.91, 37.6], [5.05, 1.66, 35.65], [2.38, 1.65, 35.58], [1.49, 0.39, 33.45], [0.6, 2.91, 33.42], [5.05, 1.66, 31.29], [2.38, 1.65, 31.31], [1.44, 0.4, 29.11], [0.58, 2.91, 29.18], [5.05, 1.72, 26.65], [2.32, 1.65, 27.2], [3.27, 2.92, 37.76], [2.38, 5.43, 37.6], [1.48, 4.17, 35.65], [4.15, 4.17, 35.58], [3.26, 2.91, 33.45], [2.37, 5.43, 33.42], [1.49, 4.16, 31.28], [4.15, 4.17, 31.31], [3.29, 2.9, 29.1], [2.37, 5.43, 29.19], [1.48, 4.21, 26.93], [4.16, 4.15, 27.09], [5.04, 5.44, 37.76], [4.17, 0.39, 37.6], [3.26, 6.69, 35.65], [0.59, 6.69, 35.58], [5.04, 5.43, 33.45], [4.16, 0.39, 33.42], [3.25, 6.7, 31.28], [0.59, 6.69, 31.31], [5.06, 5.41, 29.14], [4.18, 0.38, 29.16], [3.29, 6.68, 27.09], [0.7, 6.68, 27.07]], "largest_force_eV_per_A": 0.034}, "notes_on_the_results": {"warnings": ["LaAlO₃'s bare levels, and so the dipole, are those of its partly filled plane, and may be far from a real surface's. So may the line-up, where the crystals hardly bond."]}, "run_times": ["structure search with the learned potential PET-MAD and D3 (106 atoms): 355 s on 16 vCPUs (AMD EPYC).", "r²SCAN+rVV10 potentials and edges of a bulk crystal in our DFT code (10 atoms): 9 s on 16 vCPUs (Intel Xeon).", "HSE06 band edges of a bulk crystal in our DFT code (10 atoms): 6 s on 16 vCPUs (AMD EPYC).", "r²SCAN+rVV10 relaxation of a slab in our DFT code, 7 runs (36 to 106 atoms): 40 to 383 s each on 16 vCPUs (AMD EPYC).", "r²SCAN+rVV10 single point of a slab in our DFT code, 7 runs (36 to 106 atoms): 39 to 367 s each on 16 vCPUs (AMD EPYC, Intel Xeon)."]}